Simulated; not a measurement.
{"material": "P-4m2 CdZnTe₂(100) [zincblende (110)] on P4₂/nmc ZrO₂(100)", "family": "junctions of semiconductors and insulators", "design": {"substrate": "ZrO2 P4_2/nmc", "film": "CdZnTe2", "fit": 1}, "method": "One abrupt interface between two stoichiometric slabs in vacuum, at 0 K, with the film strained to the substrate. Indices are on the axes of each space group's standard setting. Each crystal was relaxed beforehand in r²SCAN+rVV10 in VASP. The learned potential PET-MAD ranked its faces and endings, and with D3 chose the arrangement, and but for magnetic metals and some other magnets set the film's thinning and inner displacements and each slab's far face, which DFT holds as they are. r²SCAN+rVV10 in our DFT code (PAW, 480 eV, dipole correction) relaxed up to 6 Å on each side of the interface, and the same atoms of each slab alone, for up to three pairs of endings. The values are those of the pair with the highest work of separation less the cost of its two cuts, which is the potential's less what the bare slabs gain in DFT. Band edges are those of the unstrained bulk crystals in HSE06, plus any spin–orbit shift from r²SCAN in VASP, lined up by the atoms' potentials in each slab's middle, and followed to the interface along any field there.", "check_against_measurements": {"summary": "The valence offsets were compared with published measurements on 103 pairs, whatever face was measured, and the conduction offsets on 40, many of them derived from measured gaps. They were 0.91 and 0.93 eV off (root mean square). Half of the valence offsets were within 0.38 eV, but 19 missed by over 1 eV, and the worst by 3.9 eV. Sorted afterwards, those with a face that is said to be made neutral by a partly filled plane, or with a warning of a field, did no better than predicting no change, and those with a gap of over 6 eV were about 1.2 eV off. The work and the dipole are unchecked. About a fifth of the library was added after this comparison: most of its magnets, ordered alloys and semimetals, every crystal of over 24 atoms, and those with Pr, Nd or a noble gas.", "properties": {"valence offset": {"bar": "missed, with a mean error in a change of 0.92 eV, against a bar of 0.35 and 1.76 for predicting no change", "least_change_taken_as_resolved": "0.95 eV"}, "conduction offset": {"bar": "missed, with a mean error in a change of 0.70 eV, against a bar of 0.35 and 1.42 for predicting no change", "least_change_taken_as_resolved": "0.95 eV"}}}, "warnings": ["Under this face, CdZnTe₂'s ordered cell has planes with unlike shares of Cd and Zn, where a random alloy's are alike. So its bare levels and the values belong to this ordering and ending, and needn't be the alloy's.", "CdZnTe₂ is a small ordered cell, which stands for a crystal whose mixed atoms are usually disordered. Its gap and band edges may differ from a random one's by a few tenths of an eV.", "Nothing tests how far the two crystals would react in time, or whether this interface could be grown. Other faces, endings or oxygen contents can give very different values."], "caution": "Some of these results are doubtful; see the notes after them.", "substrate": {"formula": "ZrO2", "space_group": "P4_2/nmc", "lattice_lengths_A": [3.596, 3.596, 5.201], "face": "(100)", "cells_in_the_ending": 1, "outer_planes_before_relaxing": "ZrO₂, ZrO₂ at 1.8 Å", "on_the_relaxed_bare_face": "each element's outermost atom lies at a depth of 0.0 Å for O and 0.3 Å for Zr", "hse06_gap_eV": 5.69, "r2scan_rvv10_gap_without_spin_orbit_coupling_eV": 4.58, "spin_orbit_coupling_included": true, "bare_ionisation_energy_eV": 7.11, "bare_electron_affinity_eV": 1.42}, "film": {"formula": "CdZnTe2", "space_group": "P-4m2", "lattice_lengths_A": [4.431, 4.431, 6.381], "face": "(100)", "cells_in_the_ending": 1, "outer_planes_before_relaxing": "CdTe, ZnTe at 2.2 Å", "on_the_relaxed_bare_face": "each element's outermost atom lies at a depth of 0.0 Å for Te, 0.7 Å for Cd and 2.3 Å for Zn", "note": "The lattice lengths are the unstrained crystal's, and the bare levels the strained film's.", "hse06_gap_eV": 1.53, "r2scan_rvv10_gap_without_spin_orbit_coupling_eV": 1.36, "spin_orbit_coupling_included": true, "bare_ionisation_energy_eV": 5.31, "bare_electron_affinity_eV": 3.78}, "fit": "2 cells of CdZnTe₂(100) on 3 of ZrO₂(100), with [001] along [011], in 56.1 Å² and 139 atoms; the film is strained by +0.8% and −1.6% in the plane and +0.6% along its normal", "values": {"valence_offset_eV": 3.54, "conduction_offset_eV": -0.62, "work_of_separation_J_per_m2": 0.53, "shortest_distance_across_A": 2.3, "interface_dipole_eV": 1.74, "alignment": "straddling (type I), with the lower conduction edge in CdZnTe₂ and the higher valence edge in CdZnTe₂"}, "standard_errors": {"work_of_separation_J_per_m2": 0.01, "valence_offset_eV": 0.29, "conduction_offset_eV": 0.29, "interface_dipole_eV": 0.24, "shortest_distance_across_A": 0.16}, "definitions": {"valence_offset_eV": "The film's valence edge less the substrate's.", "conduction_offset_eV": "The film's conduction edge less the substrate's.", "work_of_separation_J_per_m2": "The energy to part the interface into two relaxed slabs, with the film still strained.", "shortest_distance_across_A": "The shortest distance between an atom of the substrate and one of the film.", "interface_dipole_eV": "How far joining raises the film's levels against the substrate's, from where a common vacuum level puts them.", "standard_errors": "Rough allowances for tied endings, a field in a slab, charge in r²SCAN's bands or a semimetal's gap on the k-mesh. They aren't statistical, and leave out the method's own error."}, "search": ["the learned potential PET-MAD, with D3's dispersion, relaxed 32 placings of 2 pairs of endings, and has a work of separation of 0.59 J/m² for this one", "ZrO₂ ends, before relaxing and in one cell of its face, in ZrO₂, ZrO₂ at 1.8 Å", "CdZnTe₂ ends, before relaxing and in one cell of its face, in CdTe, ZnTe at 2.2 Å", "CdZnTe₂'s indices are on its ordered cell's axes, and its (100) is the (110) face of its parent zincblende"], "other_endings": ["in the same DFT with CdZnTe₂ ending in ZnTe, CdTe at 2.2 Å, which ranks 0.01 J/m² behind: valence offset +2.96 eV, conduction offset −1.21 eV, dipole +1.26 eV and work of separation 0.52 J/m², with a bare ionisation energy of 5.41 eV for CdZnTe₂ and Zn–O nearest across (its joined cell's furthest atom, of O, moved 0.88 Å)", "another pair of endings ties with the first, in this ranking or in the potential's alone, so its values could have come first"], "bonding": "shortest distance across 2.30 Å (Cd–O, the film's atom first); contacts within 1.17 times their covalent radii and 0.7 Å of both atoms' shortest: Cd–O 5.3 per nm² at 2.30–2.35 Å, Te–Zr 3.6 per nm² at 3.01–3.02 Å", "structure": {"cell_A": [[3.596, 5.201, 0.0], [-7.192, 5.201, 0.0], [0.0, 0.0, 53.76]], "symbols": "Zr O O Zr O O Zr O O Zr O O Zr O O Zr O O Zr O O Zr O O Zr O O Zr O O Zr O O Zr O O Zr O O Zr O O Zr O O Zr O O Zr O O Zr O O Zr O O Zr O O Zr O O Zr O O Zr O O Zr O O Zr O O Zr O O Zr O O Zr O O Zr O O Zr O O Zr O O Zr O O Zr O O Zn Te Cd Te Zn Te Cd Te Zn Te Cd Te Zn Te Cd Te Zn Te Cd Te Zn Te Cd Te Zn Te Cd Te Zn Te Cd Te Zn Te Cd Te Zn Te Cd Te", "substrate_atoms": 99, "positions_from_the_learned_potential_A": [[-3.6, 7.31, 6.97], [-1.8, 6.18, 6.63], [-1.8, 8.63, 6.69], [-1.8, 4.76, 8.24], [-3.59, 5.95, 8.49], [-3.6, 8.59, 8.53], [-3.59, 7.75, 10.46], [-1.8, 6.8, 10.46], [-5.4, 4.19, 10.3], [-1.8, 5.2, 12.14], [-3.6, 6.24, 12.14], [-3.6, 8.84, 12.14], [-3.6, 7.8, 13.94], [-1.8, 6.76, 13.94], [-5.39, 4.16, 13.94], [-1.8, 5.2, 15.74], [-3.6, 6.24, 15.74], [-3.6, 8.84, 15.74], [-3.6, 7.8, 17.54], [-1.8, 6.76, 17.54], [-5.39, 4.16, 17.54], [-1.8, 5.2, 19.34], [-3.6, 6.24, 19.34], [-3.6, 8.84, 19.34], [-3.59, 7.76, 21.06], [-1.79, 6.78, 21.13], [-5.41, 4.17, 21.17], [-1.83, 4.97, 23.11], [-3.67, 6.12, 22.96], [-3.59, 8.75, 22.98], [-3.59, 7.56, 24.59], [-1.87, 6.49, 24.65], [-5.24, 3.8, 24.78], [-0.0, 2.11, 6.97], [-5.39, 6.18, 6.63], [1.8, 3.43, 6.69], [-5.39, 4.76, 8.24], [0.0, 0.75, 8.49], [-0.0, 3.39, 8.53], [0.0, 2.55, 10.46], [-5.39, 6.8, 10.46], [1.8, 4.19, 10.3], [-5.39, 5.2, 12.14], [0.0, 1.04, 12.14], [0.0, 3.64, 12.14], [0.0, 2.6, 13.94], [-5.39, 6.76, 13.94], [1.8, 4.16, 13.94], [-5.39, 5.2, 15.74], [0.0, 1.04, 15.74], [0.0, 3.64, 15.74], [0.0, 2.6, 17.54], [-5.39, 6.76, 17.54], [1.8, 4.16, 17.54], [-5.39, 5.2, 19.34], [0.0, 1.04, 19.34], [0.0, 3.64, 19.34], [0.0, 2.55, 21.03], [-5.39, 6.78, 21.06], [1.84, 4.16, 21.15], [-5.37, 4.97, 23.09], [0.06, 0.95, 22.99], [-0.04, 3.55, 22.84], [-0.03, 2.44, 24.5], [-5.38, 6.47, 24.97], [1.62, 3.8, 24.71], [-0.0, 7.31, 6.97], [1.8, 6.18, 6.63], [-1.8, 3.43, 6.69], [1.8, 4.76, 8.24], [0.0, 5.95, 8.49], [-3.6, 3.39, 8.53], [0.0, 7.75, 10.46], [-1.8, 1.6, 10.46], [-1.8, 4.19, 10.3], [1.8, 5.2, 12.14], [0.0, 6.24, 12.14], [-3.6, 3.64, 12.14], [-3.6, 2.6, 13.94], [-1.8, 1.56, 13.94], [-1.8, 4.16, 13.94], [1.8, 5.2, 15.74], [0.0, 6.24, 15.74], [-3.6, 3.64, 15.74], [-3.6, 2.6, 17.54], [-1.8, 1.56, 17.54], [-1.8, 4.16, 17.54], [1.8, 5.2, 19.34], [0.0, 6.24, 19.34], [-3.6, 3.64, 19.34], [0.01, 7.77, 21.05], [-1.8, 1.54, 21.16], [-1.83, 4.17, 21.13], [1.81, 5.02, 23.05], [0.01, 6.1, 23.02], [-3.57, 3.53, 22.91], [-0.0, 7.51, 24.58], [1.87, 6.43, 24.77], [-1.75, 3.72, 24.74], [-5.0, 7.3, 46.34], [-3.86, 5.08, 47.13], [-4.7, 3.81, 44.77], [-3.91, 8.89, 44.6], [-4.76, 7.64, 42.43], [-3.81, 5.16, 42.43], [-4.75, 3.73, 40.2], [-3.95, 8.84, 40.2], [-4.76, 7.64, 37.98], [-3.81, 5.16, 37.98], [-4.75, 3.73, 35.75], [-3.95, 8.84, 35.75], [-4.76, 7.64, 33.52], [-3.81, 5.16, 33.52], [-4.73, 3.66, 31.26], [-3.91, 9.03, 31.48], [-4.85, 7.66, 29.52], [-3.75, 5.26, 29.15], [-5.04, 5.05, 26.7], [-3.57, 8.62, 27.4], [-1.4, 4.7, 46.34], [-0.26, 2.48, 47.13], [-1.1, 1.21, 44.77], [-0.32, 6.29, 44.6], [-1.17, 5.04, 42.43], [-0.22, 2.56, 42.43], [-1.15, 1.13, 40.2], [-0.35, 6.24, 40.2], [-1.17, 5.04, 37.98], [-0.22, 2.56, 37.98], [-1.15, 1.13, 35.75], [-0.35, 6.24, 35.75], [-1.17, 5.04, 33.52], [-0.22, 2.56, 33.52], [-1.11, 1.36, 31.08], [-0.31, 6.2, 31.34], [-1.08, 5.05, 29.05], [-0.14, 2.58, 28.71], [1.65, 5.13, 26.68], [-0.11, 6.98, 27.55]], "relaxed_positions_A": [[-3.6, 7.31, 6.97], [-1.8, 6.18, 6.63], [-1.8, 8.63, 6.69], [-1.8, 4.76, 8.24], [-3.59, 5.95, 8.49], [-3.6, 8.59, 8.53], [-3.59, 7.75, 10.46], [-1.8, 6.8, 10.46], [-5.4, 4.19, 10.3], [-1.8, 5.2, 12.14], [-3.6, 6.24, 12.14], [-3.6, 8.84, 12.14], [-3.6, 7.8, 13.94], [-1.8, 6.76, 13.94], [-5.39, 4.16, 13.94], [-1.8, 5.2, 15.74], [-3.6, 6.24, 15.74], [-3.6, 8.84, 15.74], [-3.6, 7.8, 17.54], [-1.8, 6.76, 17.54], [-5.39, 4.16, 17.54], [-1.8, 5.2, 19.34], [-3.6, 6.24, 19.34], [-3.6, 8.84, 19.34], [-3.6, 7.77, 21.08], [-1.79, 6.78, 21.12], [-5.41, 4.19, 21.17], [-1.83, 4.98, 23.11], [-3.7, 6.15, 22.93], [-3.56, 8.77, 23.0], [-3.62, 7.54, 24.6], [-1.88, 6.48, 24.62], [-5.21, 3.78, 24.83], [-0.0, 2.11, 6.97], [-5.39, 6.18, 6.63], [1.8, 3.43, 6.69], [-5.39, 4.76, 8.24], [0.0, 0.75, 8.49], [-0.0, 3.39, 8.53], [0.0, 2.55, 10.46], [-5.39, 6.8, 10.46], [1.8, 4.19, 10.3], [-5.39, 5.2, 12.14], [0.0, 1.04, 12.14], [0.0, 3.64, 12.14], [0.0, 2.6, 13.94], [-5.39, 6.76, 13.94], [1.8, 4.16, 13.94], [-5.39, 5.2, 15.74], [0.0, 1.04, 15.74], [0.0, 3.64, 15.74], [0.0, 2.6, 17.54], [-5.39, 6.76, 17.54], [1.8, 4.16, 17.54], [-5.39, 5.2, 19.34], [0.0, 1.04, 19.34], [0.0, 3.64, 19.34], [0.0, 2.55, 21.04], [-5.39, 6.81, 21.0], [1.86, 4.18, 21.16], [-5.37, 4.95, 23.13], [0.07, 0.98, 22.96], [-0.03, 3.59, 22.85], [-0.03, 2.43, 24.49], [-5.39, 6.42, 24.96], [1.67, 3.75, 24.69], [-0.0, 7.31, 6.97], [1.8, 6.18, 6.63], [-1.8, 3.43, 6.69], [1.8, 4.76, 8.24], [0.0, 5.95, 8.49], [-3.6, 3.39, 8.53], [0.0, 7.75, 10.46], [-1.8, 1.6, 10.46], [-1.8, 4.19, 10.3], [1.8, 5.2, 12.14], [0.0, 6.24, 12.14], [-3.6, 3.64, 12.14], [-3.6, 2.6, 13.94], [-1.8, 1.56, 13.94], [-1.8, 4.16, 13.94], [1.8, 5.2, 15.74], [0.0, 6.24, 15.74], [-3.6, 3.64, 15.74], [-3.6, 2.6, 17.54], [-1.8, 1.56, 17.54], [-1.8, 4.16, 17.54], [1.8, 5.2, 19.34], [0.0, 6.24, 19.34], [-3.6, 3.64, 19.34], [0.0, 7.78, 21.07], [-1.8, 1.56, 21.12], [-1.84, 4.18, 21.13], [1.81, 5.02, 23.07], [0.02, 6.12, 23.01], [-3.59, 3.55, 22.92], [-0.0, 7.51, 24.59], [1.89, 6.39, 24.78], [-1.76, 3.7, 24.72], [-5.02, 7.26, 46.42], [-3.88, 5.05, 47.21], [-4.72, 3.77, 44.85], [-3.94, 8.86, 44.68], [-4.79, 7.61, 42.52], [-3.84, 5.13, 42.52], [-4.77, 3.7, 40.29], [-3.97, 8.8, 40.29], [-4.79, 7.61, 38.06], [-3.84, 5.13, 38.06], [-4.77, 3.7, 35.83], [-3.97, 8.8, 35.83], [-4.79, 7.61, 33.6], [-3.84, 5.13, 33.6], [-4.76, 3.62, 31.36], [-3.94, 9.0, 31.56], [-4.87, 7.62, 29.59], [-3.79, 5.22, 29.22], [-5.06, 5.03, 26.76], [-3.59, 8.55, 27.44], [-1.42, 4.66, 46.42], [-0.28, 2.45, 47.21], [-1.13, 1.17, 44.85], [-0.34, 6.26, 44.68], [-1.19, 5.01, 42.52], [-0.24, 2.53, 42.52], [-1.18, 1.1, 40.29], [-0.38, 6.2, 40.29], [-1.19, 5.01, 38.06], [-0.24, 2.53, 38.06], [-1.18, 1.1, 35.83], [-0.38, 6.2, 35.83], [-1.19, 5.01, 33.6], [-0.24, 2.53, 33.6], [-1.14, 1.32, 31.19], [-0.33, 6.16, 31.41], [-1.12, 5.01, 29.14], [-0.17, 2.52, 28.81], [1.71, 5.16, 26.78], [-0.19, 6.9, 27.54]], "largest_force_eV_per_A": 0.056}, "notes_on_the_results": {"warnings": ["The joined cell has rearranged, moving an atom of Cd in CdZnTe₂ by 1.4 Å, and another search could end elsewhere."]}, "run_times": ["structure search with the learned potential PET-MAD and D3 (139 atoms): 375 s on 16 vCPUs (AMD EPYC).", "r²SCAN+rVV10 potentials and edges of a bulk crystal in our DFT code, 2 runs (4 to 6 atoms): 4 to 5 s each on 16 vCPUs (AMD EPYC).", "HSE06 band edges of a bulk crystal in our DFT code, 2 runs (4 to 6 atoms): 6 to 8 s each on 16 vCPUs (AMD EPYC).", "r²SCAN+rVV10 relaxation of a slab in our DFT code, 5 runs (40 to 139 atoms): 42 to 862 s each on 16 vCPUs (AMD EPYC, Intel Xeon).", "r²SCAN+rVV10 single point of a slab in our DFT code, 5 runs (40 to 139 atoms): 83 to 406 s each on 16 vCPUs (AMD EPYC, Intel Xeon)."]}